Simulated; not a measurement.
{"series": "The cleavage of cuprite Cu2O", "what_changes": "the plane", "about": "These values are gathered from the members' own records, and the series may have further members that aren't given here. A pair of members is compared in the methods that have both. The methods disagree on it if two put it in opposite orders, each by more than any stated margin, and it's otherwise too close to tell if one is within that margin. Signs are counted likewise. A percentage is null where the mean size is within the margin. Agreement between methods doesn't show that they're right.", "quantities": [{"quantity": "the lowest relaxed work of separation, in J/m²", "methods_and_checks": ["The work of separation is the energy to part the crystal at a cut, per unit area, and so is the sum of the two new faces' energies. The rigid one moves the two sides apart with no atom relaxed, and the traction is its slope with the opening. r²SCAN relaxed a member in VASP 6.6.1 (a patched build), and any other functional is a single point on its structures, strained to its own lattice but for HSE06 and r²SCAN+rVV10. On the cases calculated so far, the main method missed its check against published measurements, most of them taken from abstracts or at second hand: Griffith's toughness was off by 31% (0.18 MPa√m) at the median of 37 measured planes of brittle crystals, and too low in 25, and the order was right in 92% of the pairs whose measurements differ by over 30%. The plane of lowest toughness was one that is seen to cleave most readily in 36 of 47 crystals."], "members": [{"member": "(1 0 0)", "note": "HSE06 wasn't run in the wider cell.", "r2SCAN": 1.932, "PBEsol": 1.746, "r2SCAN+rVV10": 2.32}, {"member": "(1 1 0)", "note": "Even in the plane's own cell, the clean faces are a reconstruction that the search found, and which may need heat to form. Relaxed as they were cut, their work without spin is 0.35 J/m², or 19%, higher. HSE06 wasn't run in the wider cell.", "r2SCAN": 1.599, "PBEsol": 1.484, "r2SCAN+rVV10": 1.95}, {"member": "(1 1 1)", "note": "Even in the plane's own cell, the clean faces are a reconstruction that the search found, and which may need heat to form. Relaxed as they were cut, their work without spin is 0.25 J/m², or 15%, higher. HSE06 wasn't run in the wider cell.", "r2SCAN": 1.645, "PBEsol": 1.53, "r2SCAN+rVV10": 2.02}], "agreement": {"margin": 0.03, "all methods": {"on_each_member's_sign": {"agree": 3, "disagree": 0}, "on_each_pair's_order": {"agree": 3, "disagree": 0}}, "PBEsol against r2SCAN": {"on_each_member's_sign": {"agree": 3, "disagree": 0}, "on_each_pair's_order": {"agree": 3, "disagree": 0}, "mean_difference": -0.139, "mean_absolute_difference_as_percent_of_the_mean_size": 8.0, "mean_absolute_difference_in_changes_between_members_as_percent_of_their_mean_size": 21.3}, "r2SCAN+rVV10 against r2SCAN": {"on_each_member's_sign": {"agree": 3, "disagree": 0}, "on_each_pair's_order": {"agree": 3, "disagree": 0}, "mean_difference": 0.371, "mean_absolute_difference_as_percent_of_the_mean_size": 21.5, "mean_absolute_difference_in_changes_between_members_as_percent_of_their_mean_size": 11.1}}}, {"quantity": "the rigid work of separation, in J/m²", "methods_and_checks": ["The work of separation is the energy to part the crystal at a cut, per unit area, and so is the sum of the two new faces' energies. The rigid one moves the two sides apart with no atom relaxed, and the traction is its slope with the opening. r²SCAN relaxed a member in VASP 6.6.1 (a patched build), and any other functional is a single point on its structures, strained to its own lattice but for HSE06 and r²SCAN+rVV10. On the cases calculated so far, the main method missed its check against published measurements, most of them taken from abstracts or at second hand: Griffith's toughness was off by 31% (0.18 MPa√m) at the median of 37 measured planes of brittle crystals, and too low in 25, and the order was right in 92% of the pairs whose measurements differ by over 30%. The plane of lowest toughness was one that is seen to cleave most readily in 36 of 47 crystals."], "members": [{"member": "(1 0 0)", "note": "HSE06 wasn't run in the wider cell.", "r2SCAN": 4.11, "PBEsol": 4.06, "r2SCAN+rVV10": 4.55}, {"member": "(1 1 0)", "note": "Even in the plane's own cell, the clean faces are a reconstruction that the search found, and which may need heat to form. Relaxed as they were cut, their work without spin is 0.35 J/m², or 19%, higher. HSE06 wasn't run in the wider cell.", "r2SCAN": 3.19, "PBEsol": 3.14, "r2SCAN+rVV10": 3.6}, {"member": "(1 1 1)", "note": "Even in the plane's own cell, the clean faces are a reconstruction that the search found, and which may need heat to form. Relaxed as they were cut, their work without spin is 0.25 J/m², or 15%, higher. HSE06 wasn't run in the wider cell.", "r2SCAN": 2.05, "PBEsol": 1.975, "r2SCAN+rVV10": 2.44}], "agreement": {"margin": 0.03, "all methods": {"on_each_member's_sign": {"agree": 3, "disagree": 0}, "on_each_pair's_order": {"agree": 3, "disagree": 0}}, "PBEsol against r2SCAN": {"on_each_member's_sign": {"agree": 3, "disagree": 0}, "on_each_pair's_order": {"agree": 3, "disagree": 0}, "mean_difference": -0.0583, "mean_absolute_difference_as_percent_of_the_mean_size": 1.9, "mean_absolute_difference_in_changes_between_members_as_percent_of_their_mean_size": 1.2}, "r2SCAN+rVV10 against r2SCAN": {"on_each_member's_sign": {"agree": 3, "disagree": 0}, "on_each_pair's_order": {"agree": 3, "disagree": 0}, "mean_difference": 0.413, "mean_absolute_difference_as_percent_of_the_mean_size": 13.3, "mean_absolute_difference_in_changes_between_members_as_percent_of_their_mean_size": 2.4}}}, {"quantity": "the peak of the rigid traction, in GPa", "methods_and_checks": ["The work of separation is the energy to part the crystal at a cut, per unit area, and so is the sum of the two new faces' energies. The rigid one moves the two sides apart with no atom relaxed, and the traction is its slope with the opening. r²SCAN relaxed a member in VASP 6.6.1 (a patched build), and any other functional is a single point on its structures, strained to its own lattice but for HSE06 and r²SCAN+rVV10. On the cases calculated so far, the main method missed its check against published measurements, most of them taken from abstracts or at second hand: Griffith's toughness was off by 31% (0.18 MPa√m) at the median of 37 measured planes of brittle crystals, and too low in 25, and the order was right in 92% of the pairs whose measurements differ by over 30%. The plane of lowest toughness was one that is seen to cleave most readily in 36 of 47 crystals."], "members": [{"member": "(1 0 0)", "note": "HSE06 wasn't run in the wider cell.", "r2SCAN": 24.8, "PBEsol": 25.0, "r2SCAN+rVV10": 26.1}, {"member": "(1 1 0)", "note": "Even in the plane's own cell, the clean faces are a reconstruction that the search found, and which may need heat to form. Relaxed as they were cut, their work without spin is 0.35 J/m², or 19%, higher. HSE06 wasn't run in the wider cell.", "r2SCAN": 21.2, "PBEsol": 21.5, "r2SCAN+rVV10": 22.5}, {"member": "(1 1 1)", "note": "Even in the plane's own cell, the clean faces are a reconstruction that the search found, and which may need heat to form. Relaxed as they were cut, their work without spin is 0.25 J/m², or 15%, higher. HSE06 wasn't run in the wider cell.", "r2SCAN": 18.3, "PBEsol": 18.7, "r2SCAN+rVV10": 19.7}], "agreement": {"margin": 0.3, "all methods": {"on_each_member's_sign": {"agree": 3, "disagree": 0}, "on_each_pair's_order": {"agree": 3, "disagree": 0}}, "PBEsol against r2SCAN": {"on_each_member's_sign": {"agree": 3, "disagree": 0}, "on_each_pair's_order": {"agree": 3, "disagree": 0}, "mean_difference": 0.3, "mean_absolute_difference_as_percent_of_the_mean_size": 1.4, "mean_absolute_difference_in_changes_between_members_as_percent_of_their_mean_size": 3.1}, "r2SCAN+rVV10 against r2SCAN": {"on_each_member's_sign": {"agree": 3, "disagree": 0}, "on_each_pair's_order": {"agree": 3, "disagree": 0}, "mean_difference": 1.33, "mean_absolute_difference_as_percent_of_the_mean_size": 6.2, "mean_absolute_difference_in_changes_between_members_as_percent_of_their_mean_size": 1.5}}}, {"quantity": "Griffith's toughness at its least, in MPa√m", "methods_and_checks": ["The work of separation is the energy to part the crystal at a cut, per unit area, and so is the sum of the two new faces' energies. The rigid one moves the two sides apart with no atom relaxed, and the traction is its slope with the opening. r²SCAN relaxed a member in VASP 6.6.1 (a patched build), and any other functional is a single point on its structures, strained to its own lattice but for HSE06 and r²SCAN+rVV10. On the cases calculated so far, the main method missed its check against published measurements, most of them taken from abstracts or at second hand: Griffith's toughness was off by 31% (0.18 MPa√m) at the median of 37 measured planes of brittle crystals, and too low in 25, and the order was right in 92% of the pairs whose measurements differ by over 30%. The plane of lowest toughness was one that is seen to cleave most readily in 36 of 47 crystals."], "members": [{"member": "(1 0 0)", "note": "HSE06 wasn't run in the wider cell.", "r2SCAN": 0.237}, {"member": "(1 1 0)", "note": "Even in the plane's own cell, the clean faces are a reconstruction that the search found, and which may need heat to form. Relaxed as they were cut, their work without spin is 0.35 J/m², or 19%, higher. HSE06 wasn't run in the wider cell.", "r2SCAN": 0.215}, {"member": "(1 1 1)", "note": "Even in the plane's own cell, the clean faces are a reconstruction that the search found, and which may need heat to form. Relaxed as they were cut, their work without spin is 0.25 J/m², or 15%, higher. HSE06 wasn't run in the wider cell.", "r2SCAN": 0.219}]}]}